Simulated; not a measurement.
{"series": "Paramagnetic pairs with N on a site of O in hexagonal La₂O₃, at the charge +1", "what_changes": "its partner (a small v is a vacancy)", "about": "These values are gathered from the members' own records, and the series may have further members that aren't given here. A pair of members is compared in the methods that have both. The methods disagree on it if two put it in opposite orders, each by more than any stated margin, and it's otherwise too close to tell if one is within that margin. Signs are counted likewise. A percentage is null where the mean size is within the margin. Agreement between methods doesn't show that they're right.", "quantities": [{"quantity": "the principal hyperfine coupling of ¹³⁹La, for the shell and along the axis where it's largest in HSE06, in MHz", "methods_and_checks": ["These are calculated by DFT in VASP, in HSE06, a dielectric-dependent PBE0, r²SCAN and PBEsol, all at HSE06's static structure, with no spin–orbit coupling. Even in the hybrids, a small isotropic part can be off by tens of per cent or more for that reason, as each record's tests on radicals show. Each cell has one k-point. For the same spin density a coupling goes as 1/S. Against measured couplings, HSE06's median error in size was 7% for nuclei other than transition-metal guests' own, which passed our check, and 39% for those, which missed it: d³ and d⁵ ions were too small, and the d⁷ and d⁸ ions of Co, Ni and Cu too large."], "members": [{"member": "Ge_La, S = 1/2", "note": "on site 2 of O's 2 kinds (4 La at a mean 2.39 Å in the crystal); never the lowest charge", "HSE06": 71.0, "DD-PBE0": 70.3, "r²SCAN": 76.9, "PBEsol": 56.4}, {"member": "H_i, S = 1/2", "note": "on site 1 of O's 2 kinds (6 La at a mean 2.73 Å in the crystal); never the lowest charge. In PBEsol its spin has another shape than in HSE06, and is probably another state's.", "HSE06": 54.0, "DD-PBE0": 52.7, "r²SCAN": 60.8, "PBEsol": -4.86}, {"member": "Hf_La, S = 1/2", "note": "on site 1 of O's 2 kinds (6 La at a mean 2.73 Å in the crystal); never the lowest charge", "HSE06": 223.0, "DD-PBE0": 221.0, "r²SCAN": 243.0, "PBEsol": 195.0}, {"member": "N_O, S = 1/2", "note": "on site 1 of O's 2 kinds (6 La at a mean 2.73 Å in the crystal) and site 2 of O's 2 kinds (4 La at a mean 2.39 Å in the crystal); never the lowest charge", "HSE06": 86.9, "DD-PBE0": 86.3, "r²SCAN": 91.7, "PBEsol": 79.1}, {"member": "Si_La, S = 1/2", "note": "on site 1 of O's 2 kinds (6 La at a mean 2.73 Å in the crystal); never the lowest charge", "HSE06": 409.0, "DD-PBE0": 406.0, "r²SCAN": 440.0, "PBEsol": 374.0}, {"member": "Zr_La, S = 1/2", "note": "on site 1 of O's 2 kinds (6 La at a mean 2.73 Å in the crystal); a small coupling of Zr is rough; never the lowest charge", "HSE06": 222.0, "DD-PBE0": 221.0, "r²SCAN": 243.0, "PBEsol": 193.0}, {"member": "v_La, S = 1/2", "note": "on site 2 of O's 2 kinds (4 La at a mean 2.39 Å in the crystal)", "HSE06": 28.8, "DD-PBE0": 29.5, "r²SCAN": 28.0, "PBEsol": 36.5}], "agreement": {"margin": 1.0, "all methods": {"on_each_member's_sign": {"agree": 6, "disagree": 1}, "on_each_pair's_order": {"agree": 19, "disagree": 1, "too_close_to_tell": 1}}, "DD-PBE0 against HSE06": {"on_each_member's_sign": {"agree": 7, "disagree": 0}, "on_each_pair's_order": {"agree": 20, "disagree": 0, "too_close_to_tell": 1}, "mean_difference": -1.13, "mean_absolute_difference_as_percent_of_the_mean_size": 0.8, "mean_absolute_difference_in_changes_between_members_as_percent_of_their_mean_size": 0.9}, "r²SCAN against HSE06": {"on_each_member's_sign": {"agree": 7, "disagree": 0}, "on_each_pair's_order": {"agree": 20, "disagree": 0, "too_close_to_tell": 1}, "mean_difference": 12.7, "mean_absolute_difference_as_percent_of_the_mean_size": 8.2, "mean_absolute_difference_in_changes_between_members_as_percent_of_their_mean_size": 8.7}, "PBEsol against HSE06": {"on_each_member's_sign": {"agree": 6, "disagree": 1}, "on_each_pair's_order": {"agree": 19, "disagree": 1, "too_close_to_tell": 1}, "mean_difference": -23.7, "mean_absolute_difference_as_percent_of_the_mean_size": 16.5, "mean_absolute_difference_in_changes_between_members_as_percent_of_their_mean_size": 16.5}}}, {"quantity": "the principal hyperfine coupling of ¹⁷O, for the shell and along the axis where it's largest in HSE06, in MHz", "methods_and_checks": ["These are calculated by DFT in VASP, in HSE06, a dielectric-dependent PBE0, r²SCAN and PBEsol, all at HSE06's static structure, with no spin–orbit coupling. Even in the hybrids, a small isotropic part can be off by tens of per cent or more for that reason, as each record's tests on radicals show. Each cell has one k-point. For the same spin density a coupling goes as 1/S. Against measured couplings, HSE06's median error in size was 7% for nuclei other than transition-metal guests' own, which passed our check, and 39% for those, which missed it: d³ and d⁵ ions were too small, and the d⁷ and d⁸ ions of Co, Ni and Cu too large."], "members": [{"member": "Ge_La, S = 1/2", "note": "on site 2 of O's 2 kinds (4 La at a mean 2.39 Å in the crystal); never the lowest charge", "HSE06": -62.7, "DD-PBE0": -63.2, "r²SCAN": -74.0, "PBEsol": -73.9}, {"member": "H_i, S = 1/2", "note": "on site 1 of O's 2 kinds (6 La at a mean 2.73 Å in the crystal); never the lowest charge. In PBEsol its spin has another shape than in HSE06, and is probably another state's.", "HSE06": -14.6, "DD-PBE0": -14.7, "r²SCAN": -18.2, "PBEsol": -4.29}, {"member": "Hf_La, S = 1/2", "note": "on site 1 of O's 2 kinds (6 La at a mean 2.73 Å in the crystal); never the lowest charge", "HSE06": -47.5, "DD-PBE0": -47.5, "r²SCAN": -53.2, "PBEsol": -52.1}, {"member": "N_O, S = 1/2", "note": "on site 1 of O's 2 kinds (6 La at a mean 2.73 Å in the crystal) and site 2 of O's 2 kinds (4 La at a mean 2.39 Å in the crystal); never the lowest charge", "HSE06": -4.91, "DD-PBE0": -4.86, "r²SCAN": -5.17, "PBEsol": -4.86}, {"member": "Si_La, S = 1/2", "note": "on site 1 of O's 2 kinds (6 La at a mean 2.73 Å in the crystal); never the lowest charge", "HSE06": -15.5, "DD-PBE0": -15.4, "r²SCAN": -17.8, "PBEsol": -18.4}, {"member": "Zr_La, S = 1/2", "note": "on site 1 of O's 2 kinds (6 La at a mean 2.73 Å in the crystal); a small coupling of Zr is rough; never the lowest charge", "HSE06": -45.2, "DD-PBE0": -45.1, "r²SCAN": -50.7, "PBEsol": -49.5}, {"member": "v_La, S = 1/2", "note": "on site 2 of O's 2 kinds (4 La at a mean 2.39 Å in the crystal)", "HSE06": -76.5, "DD-PBE0": -75.3, "r²SCAN": -84.6, "PBEsol": -63.0}], "agreement": {"margin": 1.0, "all methods": {"on_each_member's_sign": {"agree": 7, "disagree": 0}, "on_each_pair's_order": {"agree": 18, "disagree": 1, "too_close_to_tell": 2}}, "DD-PBE0 against HSE06": {"on_each_member's_sign": {"agree": 7, "disagree": 0}, "on_each_pair's_order": {"agree": 20, "disagree": 0, "too_close_to_tell": 1}, "mean_difference": 0.121, "mean_absolute_difference_as_percent_of_the_mean_size": 0.8, "mean_absolute_difference_in_changes_between_members_as_percent_of_their_mean_size": 1.6}, "r²SCAN against HSE06": {"on_each_member's_sign": {"agree": 7, "disagree": 0}, "on_each_pair's_order": {"agree": 20, "disagree": 0, "too_close_to_tell": 1}, "mean_difference": -5.25, "mean_absolute_difference_as_percent_of_the_mean_size": 13.8, "mean_absolute_difference_in_changes_between_members_as_percent_of_their_mean_size": 13.7}, "PBEsol against HSE06": {"on_each_member's_sign": {"agree": 7, "disagree": 0}, "on_each_pair's_order": {"agree": 18, "disagree": 1, "too_close_to_tell": 2}, "mean_difference": 0.123, "mean_absolute_difference_as_percent_of_the_mean_size": 17.6, "mean_absolute_difference_in_changes_between_members_as_percent_of_their_mean_size": 31.6}}}]}